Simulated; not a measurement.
{"formula": "Cm2Sb", "space_group": "I4/mmm", "property": "Bader charges", "method": {"name": "r²SCAN+rVV10, with Bader's analysis of the density", "program": "our DFT code", "known_error": "In our tests on over 100 crystals, our DFT code's and VASP's mean charges of an element differed by 0.01 e in the median, and by about 0.3 e at most, in perchlorates, where our DFT code's match a calculation with all the electrons."}, "notes": ["Sites are numbered by element in the order of the structure's list, and are given only where an element's atoms differ by 0.05 e or more.", "A Bader charge is not an oxidation state: in a salt it's usually smaller, and in an alloy it also counts how the atoms share the space.", "Our own script averages the atoms' charges, and gives any maximum of the density on a bond between two like atoms of a non-metal or metalloid to those atoms.", "Electrons between the atoms, as in an electride, count as an atom's unless the density has a maximum there.", "The values leave out spin–orbit coupling.", "The remaining notes are on the crystal's structure and ground state.", "Nearly all the compounds of Cm from which the hull is built are copies of like elements' compounds, so a missing competing phase is likelier than usual."], "caution": "The crystal's structure or ground state is in some doubt; see the notes after the results.", "structure": {"cell": {"a": 4.515, "c": 17.225}, "sites": [["Cm", "4c", 0, 0.5, 0], ["Cm", "4e", 0, 0, 0.1783], ["Sb", "4e", 0, 0, 0.3625]], "relaxed_in": "r²SCAN+rVV10", "starting_structure": "a guess, made by putting other elements into another crystal's structure, with its cell estimated from like compounds, by learned potentials and a fit to DFT's volumes"}, "values": {"mean_charges_e": {"Cm": 0.85, "Sb": -1.69}, "charges_of_unlike_sites_e": {"Cm1": 0.54, "Cm2": 1.15}, "mean_basin_volumes_Å3": {"Cm": 25.4, "Sb": 36.9}}, "ground_state": {"method": "r²SCAN+rVV10", "program": "our DFT code", "energy_above_hull_meV_per_atom": 0, "magnetic_order": "ferromagnetic"}, "notes_on_the_results": {"notes": ["The remaining notes are on the crystal's structure and ground state.", "r²SCAN+rVV10 can choose the wrong magnetic order in a metal."]}, "run_times": {"this_property": ["Our DFT code, r²SCAN+rVV10 single point with Bader charges (6 atoms, 512 k-points, spin-polarised): 40 s on 4 vCPUs (AMD EPYC)."]}}